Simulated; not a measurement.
{"subject": "Diffusion of O as an interstitial along the Σ3 (112)[1-10] symmetric tilt boundary of IrAl (CsCl type)", "series": ["Interstitials diffusing along the Σ3 (112)[1-10] symmetric tilt boundary of IrAl (CsCl type), in which the moving element changes", "Diffusion of O as an interstitial along grain boundaries of IrAl (CsCl type), in which the boundary changes"], "method": "Plane-wave PAW r²SCAN, at a cutoff of 570 eV, with no spin–orbit coupling, zero-point energy, tunnelling or entropy. The periodic cell has 160 sites and one defect, 9.9 Å from its images. Its size is fixed, as are the atoms at its second boundary, 12.4 Å away. The perfect crystal's cell has 128 sites, and meshes that are about as dense. The perfect crystal's lowest form was also relaxed in r²SCAN in a cell of 432 sites. That changes its lowest energy by -0.19 eV in r²SCAN, and the segregation energies count from there. PBEsol and RPBE take r²SCAN's change. The perfect crystal's barriers are still the smaller cell's. A learned potential proposed the defect's forms and the hops between them, some of several atoms at once, within about 4.5 Å of the boundary. An optimiser of ours then relaxed on r²SCAN's forces the forms that might be lowest, and the forms and saddles of the lowest routes, aiming at 0.03 eV/Å, on 4 k-points and with a Gaussian smearing of 0.25 eV. Those runs had no spin. Hops in which atoms pass from site to site in a ring round the cell, or that take an antisite about half its width from the rest of the defect, were left out. Each relaxed hop was traced from end to end, in steps that move no atom by more than about 1 Å, so a short one may have no points but its ends and its top. No frequencies were calculated. Each energy is a single point on 27 k-points, with a search for lower electronic states, extrapolated from a smearing of 0.15 eV. There the program solves a few k-points and interpolates to the rest, and the search's trials take a coarser mesh. The other methods are such single points on r²SCAN's deciding structures, on 27 k-points, scaled to their own volume of IrAl: PBEsol (510 eV, lengths × 0.9984) and RPBE (510 eV, lengths × 1.0128). Lengths, charges and moments are r²SCAN's. A route is a chain of hops that carries O on without end, at least partly along the named direction, and its migration barrier is its highest point over that defect's lowest form. Each migration barrier counts from the lowest state in its own cell, so where the boundary binds the mover it can have a higher one than the crystal and still carry more.", "known_errors": "In random cases without a gap, a second search, twice as hard and on another potential, changed the easiest direction's value by 0.03 eV on average (2% of the mean value), and by over 0.1 eV in 4 of 32, and the other direction's by 0.02 eV on average (1% of the mean value), and by over 0.1 eV in 3 of 32. In tests, mostly of metals' grain boundaries, a new search in a cell of about twice the area changed the easiest direction's value by 0.15 eV on average (8% of the mean value), and by over 0.1 eV in 7 of 12, and the other direction's by 0.13 eV on average (6% of the mean value), and by over 0.1 eV in 3 of 11. One ordered boundary or interface at 0 K isn't a real one, which is more disordered and has many routes. Perfect IrAl is barely stable against vacancies, and in r²SCAN slightly unstable. ", "lab_check": "Too few measurements could be compared to pass or fail our migration barriers in conducting compounds. The mean error of r²SCAN was 1.56 eV for 3 loosely measured activation energies of guests in films of TiN (205% of their size, with all of ours too high). Such measurements disagree widely, and a film may have open gaps between its grains.", "clean_boundary": {"method": "r²SCAN", "crystal": "CsCl type", "sigma": 3, "disorientation_deg": 60.0, "energy_J_m2": 0.603, "excess_volume_A": 0.17, "work_of_separation_J_m2": 4.16, "roomiest_hole_radius_A": 1.9, "roomiest_hole_radius_in_the_bulk_A": 1.67, "repeat_in_coincidence_cells": 1, "found_by": "A search of 1,282 trials on interatomic potentials, ranked by the learned PET-MAD, varied the grains' slide, the boundary's number of atoms and its repeat, at the crystal's composition. r²SCAN relaxed the lowest candidates, and this is the lowest of those that ended soundly, or the simplest that ties with it."}, "in_the_perfect_crystal": [{"defect": "O as an interstitial", "searched": {"PET-MAD": {"starts": 19, "forms": 1, "paths": 17}, "r²SCAN": {"forms": 1, "paths": 2, "further_tops_looked_at": 1}}, "forms": [{"form": "A", "O": {"neighbours_A": {"Al": [1.8, 1.8], "Ir": [2.0, 2.01]}, "next_atom_beyond_those_A": 2.67, "Voronoi_volume_A3": 9.0, "Bader_charge_e": -1.49}, "over_the_lowest_form_eV": {"r²SCAN": 0.0}}], "main_hops": [{"hop": 1, "between_forms": ["A", "A"], "atoms_that_move_A": [["O", 1.12]], "O_at_the_top": {"neighbours_A": {"Al": [1.74, 1.74]}, "next_atom_beyond_those_A": 2.11, "Voronoi_volume_A3": 9.5, "Bader_charge_e": -1.51}, "top_over_its_two_ends_eV": {"r²SCAN": [0.26, 0.26]}, "top_over_the_lowest_form_eV": {"r²SCAN": 0.26}}, {"hop": 2, "between_forms": ["A", "A"], "atoms_that_move_A": [["O", 1.0]], "O_at_the_top": {"neighbours_A": {"Al": [1.8, 2.08, 2.09], "Ir": [1.97, 1.97]}, "next_atom_beyond_those_A": 2.62, "Voronoi_volume_A3": 8.7, "Bader_charge_e": -1.53}, "top_over_its_two_ends_eV": {"r²SCAN": [0.26, 0.26]}, "top_over_the_lowest_form_eV": {"r²SCAN": 0.26}}], "lowest_route_in_any_direction": {"hops_in_a_repeat": 4, "repeat_A": 2.99, "highest_hop": 2, "migration_barrier_eV": {"r²SCAN": 0.26, "PBEsol": 0.29, "RPBE": 0.25}}}], "at_the_boundary": [{"defect": "O as an interstitial", "searched": {"PET-MAD": {"starts": 80, "forms": 20, "paths": 431}, "r²SCAN": {"forms": 6, "paths": 9, "further_tops_looked_at": 3}}, "forms": [{"form": "A", "O": {"height_A": 0.0, "neighbours_A": {"Al": [1.78, 1.78, 1.83], "Ir": [2.11]}, "next_atom_beyond_those_A": 2.87, "Voronoi_volume_A3": 9.4, "Bader_charge_e": -1.69}, "over_the_lowest_form_eV": {"r²SCAN": 0.0}}, {"form": "B", "O": {"height_A": 1.21, "neighbours_A": {"Al": [1.77, 1.79], "Ir": [2.07, 2.07]}, "next_atom_beyond_those_A": 2.76, "Voronoi_volume_A3": 9.9, "Bader_charge_e": -1.46}, "over_the_lowest_form_eV": {"r²SCAN": 1.23}}, {"form": "C", "O": {"height_A": 0.96, "neighbours_A": {"Al": [1.78, 1.8], "Ir": [2.04, 2.06]}, "next_atom_beyond_those_A": 2.74, "Voronoi_volume_A3": 9.6, "Bader_charge_e": -1.46}, "over_the_lowest_form_eV": {"r²SCAN": 1.51}}], "main_hops": [{"hop": 1, "between_forms": ["A", "A"], "atoms_that_move_A": [["O", 1.81]], "O_at_the_top": {"height_A": 0.0, "neighbours_A": {"Al": [1.71, 1.71]}, "next_atom_beyond_those_A": 2.49, "Voronoi_volume_A3": 10.5, "Bader_charge_e": -1.6}, "top_over_its_two_ends_eV": {"r²SCAN": [1.37, 1.37]}, "top_over_the_lowest_form_eV": {"r²SCAN": 1.37}}, {"hop": 2, "between_forms": ["A", "B"], "atoms_that_move_A": [["O", 1.91]], "O_at_the_top": {"height_A": 1.21, "neighbours_A": {"Al": [1.77, 1.97, 2.31], "Ir": [2.05, 2.08]}, "next_atom_beyond_those_A": 2.8, "Voronoi_volume_A3": 9.6, "Bader_charge_e": -1.52}, "top_over_its_two_ends_eV": {"r²SCAN": [1.53, 0.3]}, "top_over_the_lowest_form_eV": {"r²SCAN": 1.53}}, {"hop": 3, "between_forms": ["A", "A"], "atoms_that_move_A": [["O", 2.42]], "O_at_the_top": {"height_A": 0.88, "neighbours_A": {"Al": [1.76, 2.15, 2.17], "Ir": [2.05, 2.05]}, "next_atom_beyond_those_A": 2.72, "Voronoi_volume_A3": 9.5, "Bader_charge_e": -1.53}, "top_over_its_two_ends_eV": {"r²SCAN": [1.58, 1.58]}, "top_over_the_lowest_form_eV": {"r²SCAN": 1.58}}, {"hop": 4, "between_forms": ["B", "C"], "atoms_that_move_A": [["O", 1.22]], "O_at_the_top": {"height_A": 1.11, "neighbours_A": {"Al": [1.77, 2.08, 2.1], "Ir": [2.0, 2.05]}, "next_atom_beyond_those_A": 3.0, "Voronoi_volume_A3": 9.4, "Bader_charge_e": -1.51}, "top_over_its_two_ends_eV": {"r²SCAN": [0.7, 0.42]}, "top_over_the_lowest_form_eV": {"r²SCAN": 1.92}}, {"hop": 5, "between_forms": ["A", "C"], "atoms_that_move_A": [["O", 2.97]], "O_at_the_top": {"height_A": 1.29, "neighbours_A": {"Al": [1.75, 1.77]}, "next_atom_beyond_those_A": 2.1, "Voronoi_volume_A3": 9.8, "Bader_charge_e": -1.49}, "top_over_its_two_ends_eV": {"r²SCAN": [1.96, 0.45]}, "top_over_the_lowest_form_eV": {"r²SCAN": 1.96}}], "lowest_route_along_[1-10]": {"hops_in_a_repeat": 2, "repeat_A": {"[1-10]": 4.23, "[11-1]": 0.0}, "highest_hop": 3, "migration_barrier_eV": {"r²SCAN": 1.58, "PBEsol": 1.38, "RPBE": 1.4}}, "lowest_route_along_[11-1]": {"hops_in_a_repeat": 3, "repeat_A": {"[1-10]": 0.0, "[11-1]": 5.18}, "highest_hop": 5, "migration_barrier_eV": {"r²SCAN": 1.96, "PBEsol": 1.83, "RPBE": 1.74}}}], "result": {"in the perfect crystal": {"migration_barrier_eV": {"r²SCAN": 0.26, "PBEsol": 0.29, "RPBE": 0.25}}, "along [1-10]": {"migration_barrier_eV": {"r²SCAN": 1.58, "PBEsol": 1.38, "RPBE": 1.4}}, "along [11-1]": {"migration_barrier_eV": {"r²SCAN": 1.96, "PBEsol": 1.83, "RPBE": 1.74}}, "segregation_energy_eV_negative_if_bound": {"r²SCAN": -1.87, "PBEsol": -1.64, "RPBE": -1.6}, "easiest_top_over_the_lowest_state_in_the_perfect_crystal_eV": {"r²SCAN": -0.29, "PBEsol": -0.25, "RPBE": -0.21}, "easiest_direction_less_the_perfect_crystal_eV": {"r²SCAN": 1.32, "PBEsol": 1.09, "RPBE": 1.15}, "agreement": "The methods agree on the sign. In r²SCAN, PBEsol and RPBE the migration barrier is higher along the boundary. They span 0.23 eV, or 17% of the largest.", "with_the_segregation_energy_counted": {"about": "That difference plus the segregation energy is the change in the activation energy of the flux that this defect carries, while it's dilute and in equilibrium with the perfect crystal. A strongly bound one soon fills its sites, and then gains less. Another defect may carry more.", "easiest_direction_less_the_perfect_crystal_eV": {"r²SCAN": -0.55, "PBEsol": -0.55, "RPBE": -0.45}, "agreement": "The methods agree on the sign. In r²SCAN, PBEsol and RPBE that flux has a lower activation energy along the boundary. They span 0.10 eV, or 18% of the largest."}, "log10_rates": {"about": "The common logarithm of (kT/h) exp(−E/kT), per second, with that migration barrier as E. The prefactor is assumed, and entropies and correlation are left out, so it may be off by a few powers of ten. It's for a defect that is already there.", "at_100_C": {"easiest direction": {"r²SCAN": -8.4, "PBEsol": -5.7, "RPBE": -6.0, "spread": 2.7}, "perfect crystal": {"r²SCAN": 9.4, "PBEsol": 9.0, "RPBE": 9.5, "spread": 0.5}}, "at_400_C": {"easiest direction": {"r²SCAN": 1.3, "PBEsol": 2.8, "RPBE": 2.7, "spread": 1.5}, "perfect crystal": {"r²SCAN": 11.2, "PBEsol": 11.0, "RPBE": 11.3, "spread": 0.3}}}}, "structures": {"of": "O as an interstitial, at the boundary, relaxed in r²SCAN", "cell_A": [[8.4672, 5.1851, 0.0], [-8.4672, 5.1851, 0.0], [0.0, 0.0, 24.7844]], "boundary_at_z_A": 12.39, "symbols": "Al Ir Al Ir Ir Al Al Ir Al Ir Ir Al Al Ir Al Ir Ir Al Al Ir Al Ir Ir Al Al Ir Al Ir Al Ir Al Ir Ir Al Ir Al Ir Al Ir Al Al Ir Al Ir Al Ir Al Ir Al Ir Al Ir Ir Al Ir Al Ir Al Al Ir Al Ir Al Ir Al Ir Ir Al Ir Al Ir Al Ir Al Al Ir Al Ir Al Ir Al Ir Al Ir Al Ir Ir Al Ir Al Ir Al Al Ir Al Ir Al Ir Al Ir Ir Al Ir Al Ir Al Ir Al Al Ir Al Ir Al Ir Al Ir Al Ir Al Ir Ir Al Ir Al Ir Al Al Ir Al Ir Al Ir Al Ir Ir Al Ir Al Ir Al Ir Al Al Ir Al Ir Al Ir Al Ir Al Ir Al Ir Ir Al Ir Al Ir Al O", "lowest_form_A": [[-2.12, 9.56, 0.0], [-2.12, 6.96, 0.0], [-4.23, 6.09, 1.33], [-4.23, 8.66, 1.37], [-4.23, 8.66, 23.42], [-4.23, 6.09, 23.45], [2.12, 4.37, 0.0], [2.12, 1.78, 0.0], [0.0, 0.9, 1.33], [0.0, 3.48, 1.37], [0.0, 3.48, 23.42], [0.0, 0.9, 23.45], [2.12, 9.56, 0.0], [2.12, 6.96, 0.0], [0.0, 6.09, 1.33], [0.0, 8.66, 1.37], [0.0, 8.66, 23.42], [0.0, 6.09, 23.45], [6.35, 9.56, 0.0], [6.35, 6.96, 0.0], [4.23, 6.09, 1.33], [4.23, 8.66, 1.37], [4.23, 8.66, 23.42], [4.23, 6.09, 23.45], [-2.12, 7.79, 2.49], [-2.12, 5.2, 2.52], [-4.23, 9.52, 3.74], [-4.23, 6.92, 3.77], [-2.12, 6.05, 4.96], [-2.12, 8.64, 4.97], [-4.23, 7.77, 6.19], [-4.23, 5.18, 6.18], [-2.11, 6.9, 7.4], [-2.12, 9.5, 7.41], [-4.23, 8.62, 8.59], [-4.24, 6.03, 8.63], [-2.13, 10.34, 9.85], [-2.12, 7.76, 9.88], [-4.19, 6.84, 11.02], [-4.24, 9.45, 11.05], [-2.11, 5.98, 12.39], [-2.12, 8.6, 12.39], [-4.24, 9.45, 13.74], [-4.19, 6.84, 13.77], [-2.12, 7.76, 14.9], [-2.13, 10.34, 14.93], [-4.23, 6.03, 16.15], [-4.23, 8.62, 16.19], [-2.12, 9.5, 17.37], [-2.11, 6.9, 17.39], [-4.23, 7.77, 18.6], [-4.23, 5.18, 18.6], [-2.12, 8.64, 19.82], [-2.12, 6.05, 19.83], [-4.23, 6.92, 21.01], [-4.23, 9.52, 21.05], [-2.12, 5.2, 22.27], [-2.12, 7.78, 22.3], [2.12, 2.6, 2.49], [2.12, 0.02, 2.51], [-0.0, 4.33, 3.74], [-0.0, 1.74, 3.77], [2.12, 0.86, 4.96], [2.12, 3.46, 4.96], [-0.0, 2.59, 6.18], [-0.0, 0.0, 6.18], [2.12, 1.72, 7.4], [2.12, 4.32, 7.4], [0.01, 3.44, 8.6], [-0.0, 0.84, 8.64], [2.14, 5.18, 9.77], [2.13, 2.58, 9.89], [0.01, 1.68, 11.02], [-0.09, 4.24, 10.97], [2.11, 0.69, 12.39], [2.37, 3.1, 12.4], [-0.09, 4.24, 13.82], [0.02, 1.68, 13.77], [2.13, 2.58, 14.9], [2.14, 5.18, 15.02], [-0.0, 0.84, 16.15], [0.01, 3.44, 16.19], [2.12, 4.32, 17.39], [2.12, 1.72, 17.39], [0.0, 2.59, 18.6], [-0.0, 0.0, 18.6], [2.12, 3.46, 19.82], [2.12, 0.86, 19.83], [0.0, 1.74, 21.02], [-0.0, 4.33, 21.04], [2.12, 0.02, 22.27], [2.12, 2.6, 22.3], [2.12, 7.79, 2.49], [2.12, 5.2, 2.52], [-0.0, 9.52, 3.74], [-0.0, 6.92, 3.77], [2.12, 6.05, 4.95], [2.12, 8.66, 4.95], [-0.0, 7.78, 6.18], [0.0, 5.18, 6.18], [2.11, 6.93, 7.36], [2.12, 9.5, 7.41], [-0.0, 8.64, 8.58], [0.01, 6.04, 8.64], [2.12, 10.33, 9.85], [2.11, 7.75, 9.88], [-0.03, 6.96, 11.01], [-0.02, 9.47, 11.05], [2.11, 6.0, 12.39], [2.08, 8.56, 12.39], [-0.02, 9.47, 13.74], [-0.03, 6.95, 13.78], [2.11, 7.75, 14.91], [2.12, 10.33, 14.94], [0.01, 6.04, 16.14], [-0.0, 8.64, 16.2], [2.12, 9.5, 17.38], [2.12, 6.93, 17.42], [-0.0, 7.78, 18.6], [0.0, 5.18, 18.6], [2.12, 8.65, 19.83], [2.12, 6.05, 19.83], [-0.0, 6.92, 21.02], [0.0, 9.52, 21.05], [2.12, 5.2, 22.27], [2.12, 7.79, 22.3], [6.35, 7.79, 2.49], [6.35, 5.2, 2.52], [4.23, 9.52, 3.74], [4.23, 6.92, 3.77], [6.35, 6.05, 4.96], [6.35, 8.64, 4.97], [4.23, 7.78, 6.18], [4.24, 5.18, 6.18], [6.35, 6.9, 7.41], [6.35, 9.5, 7.42], [4.23, 8.62, 8.6], [4.23, 6.03, 8.62], [6.35, 10.35, 9.85], [6.34, 7.74, 9.9], [4.21, 6.86, 11.02], [4.23, 9.44, 11.05], [6.36, 5.98, 12.39], [6.26, 8.55, 12.39], [4.23, 9.44, 13.73], [4.21, 6.86, 13.76], [6.34, 7.74, 14.89], [6.35, 10.34, 14.94], [4.23, 6.03, 16.16], [4.23, 8.62, 16.18], [6.35, 9.5, 17.37], [6.35, 6.9, 17.38], [4.23, 7.78, 18.6], [4.24, 5.18, 18.6], [6.35, 8.64, 19.82], [6.35, 6.05, 19.83], [4.24, 6.92, 21.02], [4.23, 9.52, 21.05], [6.35, 5.2, 22.27], [6.35, 7.78, 22.3], [0.91, 4.62, 12.39]], "top_of_the_easiest_route_A": [[-2.12, 9.56, 0.0], [-2.12, 6.96, 0.0], [-4.23, 6.09, 1.33], [-4.23, 8.66, 1.37], [-4.23, 8.66, 23.42], [-4.23, 6.09, 23.45], [2.12, 4.37, 0.0], [2.12, 1.78, 0.0], [0.0, 0.9, 1.33], [0.0, 3.48, 1.37], [0.0, 3.48, 23.42], [0.0, 0.9, 23.45], [2.12, 9.56, 0.0], [2.12, 6.96, 0.0], [0.0, 6.09, 1.33], [0.0, 8.66, 1.37], [0.0, 8.66, 23.42], [0.0, 6.09, 23.45], [6.35, 9.56, 0.0], [6.35, 6.96, 0.0], [4.23, 6.09, 1.33], [4.23, 8.66, 1.37], [4.23, 8.66, 23.42], [4.23, 6.09, 23.45], [-2.12, 7.8, 2.49], [-2.12, 5.22, 2.51], [-4.23, 9.54, 3.73], [-4.23, 6.95, 3.77], [-2.12, 6.08, 4.95], [-2.12, 8.68, 4.96], [-4.24, 7.82, 6.19], [-4.23, 5.23, 6.18], [-2.12, 6.96, 7.4], [-2.12, 9.55, 7.42], [-4.24, 8.69, 8.61], [-4.22, 6.1, 8.65], [-2.11, 10.4, 9.86], [-2.13, 7.81, 9.9], [-4.26, 6.96, 11.03], [-4.27, 9.55, 11.06], [-2.13, 6.01, 12.4], [-2.16, 8.61, 12.41], [-4.23, 9.37, 13.78], [-4.22, 6.79, 13.81], [-2.12, 7.71, 14.89], [-2.13, 10.3, 14.94], [-4.23, 5.97, 16.17], [-4.23, 8.57, 16.22], [-2.12, 9.46, 17.38], [-2.11, 6.86, 17.39], [-4.23, 7.73, 18.61], [-4.23, 5.14, 18.61], [-2.12, 8.61, 19.82], [-2.12, 6.02, 19.83], [-4.23, 6.9, 21.02], [-4.23, 9.5, 21.05], [-2.12, 5.19, 22.27], [-2.12, 7.77, 22.3], [2.12, 2.61, 2.48], [2.12, 0.03, 2.51], [-0.0, 4.36, 3.73], [0.0, 1.76, 3.77], [2.12, 0.9, 4.95], [2.12, 3.49, 4.95], [0.0, 2.64, 6.19], [-0.0, 0.05, 6.18], [2.12, 1.77, 7.39], [2.12, 4.36, 7.34], [0.01, 3.51, 8.61], [-0.0, 0.91, 8.65], [2.12, 5.4, 9.56], [2.12, 2.6, 9.85], [0.02, 1.78, 11.03], [0.04, 4.36, 11.06], [2.12, 0.7, 12.4], [2.11, 3.08, 12.69], [-0.01, 4.19, 13.78], [-0.01, 1.6, 13.81], [2.12, 2.47, 15.04], [2.12, 5.08, 14.97], [-0.01, 0.78, 16.17], [-0.01, 3.39, 16.22], [2.12, 4.27, 17.4], [2.12, 1.66, 17.42], [-0.0, 2.55, 18.61], [-0.0, -0.05, 18.61], [2.12, 3.43, 19.83], [2.12, 0.83, 19.85], [-0.0, 1.71, 21.02], [-0.0, 4.31, 21.05], [2.12, 0.0, 22.27], [2.12, 2.59, 22.3], [2.12, 7.8, 2.49], [2.12, 5.22, 2.51], [0.0, 9.54, 3.74], [-0.0, 6.94, 3.76], [2.12, 6.09, 4.93], [2.12, 8.7, 4.94], [-0.0, 7.83, 6.17], [-0.01, 5.22, 6.16], [2.12, 7.0, 7.31], [2.12, 9.55, 7.4], [-0.01, 8.7, 8.6], [-0.04, 6.11, 8.58], [2.12, 10.4, 9.85], [2.12, 7.86, 9.87], [-0.0, 6.94, 10.98], [-0.02, 9.52, 11.06], [2.12, 6.16, 12.58], [2.11, 8.6, 12.39], [-0.02, 9.4, 13.74], [0.0, 6.82, 13.76], [2.12, 7.7, 14.92], [2.12, 10.26, 14.96], [0.0, 5.98, 16.16], [-0.01, 8.57, 16.18], [2.12, 9.44, 17.38], [2.12, 6.86, 17.39], [-0.0, 7.73, 18.6], [0.0, 5.14, 18.61], [2.12, 8.61, 19.82], [2.12, 6.02, 19.83], [-0.0, 6.9, 21.02], [-0.0, 9.49, 21.05], [2.12, 5.19, 22.27], [2.12, 7.77, 22.3], [6.35, 7.8, 2.49], [6.35, 5.22, 2.52], [4.23, 9.54, 3.74], [4.24, 6.94, 3.76], [6.36, 6.08, 4.95], [6.35, 8.68, 4.96], [4.24, 7.83, 6.17], [4.25, 5.22, 6.16], [6.36, 6.96, 7.4], [6.36, 9.55, 7.42], [4.24, 8.7, 8.6], [4.28, 6.11, 8.58], [6.35, 10.4, 9.87], [6.37, 7.81, 9.9], [4.24, 6.94, 10.98], [4.25, 9.53, 11.06], [6.36, 6.01, 12.4], [6.38, 8.61, 12.41], [4.25, 9.4, 13.74], [4.24, 6.82, 13.76], [6.36, 7.71, 14.89], [6.36, 10.3, 14.94], [4.23, 5.98, 16.16], [4.24, 8.57, 16.18], [6.35, 9.46, 17.38], [6.35, 6.86, 17.39], [4.23, 7.73, 18.6], [4.23, 5.14, 18.61], [6.35, 8.61, 19.82], [6.35, 6.02, 19.83], [4.23, 6.9, 21.02], [4.23, 9.49, 21.05], [6.35, 5.19, 22.27], [6.35, 7.77, 22.3], [2.11, 4.75, 11.51]]}, "run_times": ["search for forms and paths on the learned potential PET-MAD (161 atoms): 2,630 s on 16 vCPUs (AMD EPYC).", "r²SCAN relaxations of forms, paths and saddles in the DFT code, 23 runs (129 to 161 atoms): 353 to 3,634 s each on 8 vCPUs (AMD EPYC, Intel Xeon).", "search for forms and paths on the learned potential PET-MAD, 10 runs (129 to 161 atoms): 3 to 820 s each on 8 vCPUs (AMD EPYC, Intel Xeon).", "r²SCAN single point, with a search for lower electronic states, in the DFT code, 11 runs (129 to 433 atoms): 40 to 115 s each on one H100.", "PBEsol stresses of the perfect crystal, for its lattice, in the DFT code (2 atoms): 8 s on 16 vCPUs (AMD EPYC).", "PBEsol single point, with a search for lower electronic states, in the DFT code, 4 runs (161 atoms): 22 to 29 s each on one H100.", "RPBE stresses of the perfect crystal, for its lattice, in the DFT code (2 atoms): 8 s on 16 vCPUs (AMD EPYC).", "RPBE single point, with a search for lower electronic states, in the DFT code, 4 runs (161 atoms): 24 to 33 s each on one H100.", "r²SCAN single point, with a search for lower electronic states, in the DFT code, 5 runs (128 to 160 atoms): 238 to 694 s each on 16 vCPUs (AMD EPYC, AMD EPYC 9755, AMD EPYC 9R45).", "PBEsol single point, with a search for lower electronic states, in the DFT code, 5 runs (128 to 160 atoms): 93 to 380 s each on 16 vCPUs (AMD EPYC, Intel Xeon).", "RPBE single point, with a search for lower electronic states, in the DFT code, 5 runs (128 to 160 atoms): 81 to 694 s each on 16 vCPUs (AMD EPYC, Intel Xeon).", "r²SCAN relaxation (129 atoms): 156 s on 8 vCPUs (AMD EPYC).", "r²SCAN relaxation (433 atoms): 26 s on one H100."]}